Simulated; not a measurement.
{"material": "P-4m2 AlInP₂(112) [zincblende (110)] on Pnma LaScO₃(100)", "family": "junctions of semiconductors and insulators", "design": {"substrate": "LaScO3", "film": "AlInP2", "fit": 1}, "method": "One abrupt interface between two stoichiometric slabs in vacuum, at 0 K, with the film strained to the substrate. Indices are on the axes of each space group's standard setting. Each crystal was relaxed beforehand in r²SCAN+rVV10 in VASP. The learned potential PET-MAD ranked its faces and endings, and with D3 chose the arrangement, and but for magnetic metals and some other magnets set the film's thinning and inner displacements and each slab's far face, which DFT holds as they are. r²SCAN+rVV10 in our DFT code (PAW, 480 eV, dipole correction) relaxed up to 6 Å on each side of the interface, and the same atoms of each slab alone, for up to three pairs of endings. The values are those of the pair with the highest work of separation less the cost of its two cuts, which is the potential's less what the bare slabs gain in DFT. Band edges are those of the unstrained bulk crystals in HSE06, plus any spin–orbit shift from r²SCAN in VASP, lined up by the atoms' potentials in each slab's middle, and followed to the interface along any field there.", "check_against_measurements": {"summary": "The valence offsets were compared with published measurements on 103 pairs, whatever face was measured, and the conduction offsets on 40, many of them derived from measured gaps. They were 0.91 and 0.93 eV off (root mean square). Half of the valence offsets were within 0.38 eV, but 19 missed by over 1 eV, and the worst by 3.9 eV. Sorted afterwards, those with a face that is said to be made neutral by a partly filled plane, or with a warning of a field, did no better than predicting no change, and those with a gap of over 6 eV were about 1.2 eV off. The work and the dipole are unchecked. About a fifth of the library was added after this comparison: most of its magnets, ordered alloys and semimetals, every crystal of over 24 atoms, and those with Pr, Nd or a noble gas.", "properties": {"valence offset": {"bar": "missed, with a mean error in a change of 0.92 eV, against a bar of 0.35 and 1.76 for predicting no change", "least_change_taken_as_resolved": "0.95 eV"}, "conduction offset": {"bar": "missed, with a mean error in a change of 0.70 eV, against a bar of 0.35 and 1.42 for predicting no change", "least_change_taken_as_resolved": "0.95 eV"}}}, "warnings": ["AlInP₂ is a small ordered cell, which stands for a crystal whose mixed atoms are usually disordered. Its gap and band edges may differ from a random one's by a few tenths of an eV.", "Nothing tests how far the two crystals would react in time, or whether this interface could be grown. Other faces, endings or oxygen contents can give very different values."], "substrate": {"formula": "LaScO3", "space_group": "Pnma", "lattice_lengths_A": [5.786, 8.083, 5.672], "face": "(100)", "cells_in_the_ending": 1, "outer_planes_before_relaxing": "O₂, LaSc₂O at 1.1 Å, LaO at 1.4 Å, O₂ at 2.4 Å", "on_the_relaxed_bare_face": "each element's outermost atom lies at a depth of 0.0 Å for O, 0.7 Å for La and 0.9 Å for Sc", "hse06_gap_eV": 5.84, "r2scan_rvv10_gap_without_spin_orbit_coupling_eV": 4.51, "spin_orbit_coupling_included": true, "bare_ionisation_energy_eV": 6.97, "bare_electron_affinity_eV": 1.13}, "film": {"formula": "AlInP2", "space_group": "P-4m2", "lattice_lengths_A": [4.0, 4.0, 5.688], "face": "(112)", "cells_in_the_ending": 1, "outer_planes_before_relaxing": "AlInP₂, AlInP₂ at 2.1 Å", "on_the_relaxed_bare_face": "each element's outermost atom lies at a depth of 0.0 Å for P, 0.7 Å for In and 0.7 Å for Al", "note": "The lattice lengths are the unstrained crystal's, and the bare levels the strained film's.", "hse06_gap_eV": 2.19, "r2scan_rvv10_gap_without_spin_orbit_coupling_eV": 1.84, "spin_orbit_coupling_included": true, "bare_ionisation_energy_eV": 5.86, "bare_electron_affinity_eV": 3.67}, "fit": "1 cell of AlInP₂(112) on 1 of LaScO₃(100), with [1-10] along [001], in 45.8 Å² and 106 atoms; the film is strained by +0.8% and +0.3% in the plane and −0.2% along its normal", "values": {"valence_offset_eV": 2.64, "conduction_offset_eV": -1.01, "work_of_separation_J_per_m2": 1.65, "shortest_distance_across_A": 1.78, "interface_dipole_eV": 1.53, "alignment": "straddling (type I), with the lower conduction edge in AlInP₂ and the higher valence edge in AlInP₂"}, "standard_errors": {}, "definitions": {"valence_offset_eV": "The film's valence edge less the substrate's.", "conduction_offset_eV": "The film's conduction edge less the substrate's.", "work_of_separation_J_per_m2": "The energy to part the interface into two relaxed slabs, with the film still strained.", "shortest_distance_across_A": "The shortest distance between an atom of the substrate and one of the film.", "interface_dipole_eV": "How far joining raises the film's levels against the substrate's, from where a common vacuum level puts them."}, "search": ["the learned potential PET-MAD, with D3's dispersion, relaxed 32 placings, and has a work of separation of 1.73 J/m² for this one", "LaScO₃ ends, before relaxing and in one cell of its face, in O₂, LaSc₂O at 1.1 Å, LaO at 1.4 Å, O₂ at 2.4 Å", "AlInP₂ ends, before relaxing and in one cell of its face, in AlInP₂, AlInP₂ at 2.1 Å", "AlInP₂'s indices are on its ordered cell's axes, and its (112) is the (110) face of its parent zincblende"], "other_endings": [], "bonding": "shortest distance across 1.78 Å (Al–O, the film's atom first); contacts within 1.17 times their covalent radii and 0.7 Å of both atoms' shortest: Al–O 2.2 per nm² at 1.78 Å, In–O 2.2 per nm² at 2.15 Å, P–La 4.4 per nm² at 2.93–3.17 Å", "structure": {"cell_A": [[5.672, 0.0, 0.0], [0.0, 8.083, 0.0], [0.0, 0.0, 50.4]], "symbols": "O O La O Sc Sc O La O O O O La O Sc Sc O La O O O O La O Sc Sc O La O O O O La O Sc Sc O La O O O O La O Sc Sc O La O O O O La O Sc Sc O La O O O O La O Sc Sc O La O O P In Al P P In Al P P In Al P P In Al P P In Al P P In Al P P In Al P P In Al P P In Al P", "substrate_atoms": 70, "positions_from_the_learned_potential_A": [[3.72, 3.93, 6.66], [3.72, 0.12, 6.67], [2.95, 6.07, 7.38], [0.51, 2.02, 7.3], [5.5, 0.1, 7.6], [5.5, 3.95, 7.6], [5.27, 6.06, 7.68], [2.81, 2.03, 7.7], [1.64, 4.44, 8.7], [1.64, 7.68, 8.7], [4.56, 3.64, 9.32], [4.56, 0.4, 9.32], [0.1, 6.06, 10.14], [2.28, 2.02, 10.22], [2.81, 0.01, 10.41], [2.81, 4.03, 10.41], [3.38, 6.06, 10.54], [5.62, 2.02, 10.72], [1.16, 4.47, 11.6], [1.16, 7.66, 11.6], [3.99, 3.61, 12.14], [3.99, 0.43, 12.14], [2.77, 6.06, 13.06], [0.56, 2.02, 13.13], [0.0, 0.0, 13.32], [0.0, 4.04, 13.32], [5.11, 6.06, 13.5], [2.9, 2.02, 13.57], [1.68, 4.47, 14.5], [1.68, 7.66, 14.5], [4.52, 3.61, 15.03], [4.52, 0.43, 15.03], [0.06, 6.06, 15.96], [2.27, 2.02, 16.02], [2.84, 0.0, 16.21], [2.84, 4.04, 16.21], [3.4, 6.06, 16.4], [5.61, 2.02, 16.46], [1.16, 4.47, 17.39], [1.16, 7.66, 17.39], [3.99, 3.61, 17.92], [3.99, 0.43, 17.92], [2.77, 6.06, 18.85], [0.56, 2.02, 18.92], [0.0, 0.0, 19.1], [0.0, 4.04, 19.1], [5.11, 6.06, 19.29], [2.9, 2.02, 19.36], [1.68, 4.47, 20.28], [1.68, 7.66, 20.28], [4.51, 3.61, 20.79], [4.51, 0.42, 20.8], [0.04, 6.07, 21.83], [2.35, 2.02, 21.88], [2.85, 8.06, 21.95], [2.85, 4.06, 21.94], [3.34, 6.06, 22.14], [5.62, 2.02, 22.19], [1.14, 4.32, 23.09], [1.19, 7.78, 23.17], [3.97, 3.71, 23.71], [3.99, 0.33, 23.73], [2.87, 6.06, 24.59], [0.38, 2.01, 24.55], [0.04, 8.02, 24.85], [0.06, 4.11, 24.79], [5.25, 6.06, 24.47], [2.69, 2.03, 24.75], [1.81, 4.23, 25.79], [1.8, 7.91, 25.95], [4.03, 6.21, 43.74], [2.96, 4.05, 43.07], [2.98, 0.08, 43.02], [4.23, 1.96, 43.58], [1.16, 0.13, 41.55], [5.41, 6.11, 41.57], [5.41, 2.05, 41.53], [1.13, 3.99, 41.37], [3.99, 2.15, 39.58], [2.6, 0.02, 39.44], [2.57, 4.08, 39.45], [4.01, 6.0, 39.41], [1.14, 4.17, 37.56], [5.41, 2.04, 37.48], [5.39, 6.09, 37.48], [1.14, 8.01, 37.39], [3.97, 6.17, 35.56], [2.57, 4.05, 35.47], [2.55, 0.01, 35.47], [3.97, 1.93, 35.39], [1.14, 0.1, 33.56], [5.41, 6.06, 33.47], [5.39, 2.02, 33.47], [1.14, 3.94, 33.39], [3.98, 2.12, 31.56], [2.58, 0.01, 31.48], [2.56, 4.04, 31.49], [3.97, 5.97, 31.39], [1.11, 4.14, 29.6], [5.42, 2.0, 29.45], [5.39, 6.08, 29.46], [1.14, 7.98, 29.41], [4.18, 6.2, 27.47], [2.74, 4.13, 27.71], [2.61, 7.99, 27.54], [3.98, 1.9, 27.39]], "relaxed_positions_A": [[3.72, 3.93, 6.66], [3.72, 0.12, 6.67], [2.95, 6.07, 7.38], [0.51, 2.02, 7.3], [5.5, 0.1, 7.6], [5.5, 3.95, 7.6], [5.27, 6.06, 7.68], [2.81, 2.03, 7.7], [1.64, 4.44, 8.7], [1.64, 7.68, 8.7], [4.56, 3.64, 9.32], [4.56, 0.4, 9.32], [0.1, 6.06, 10.14], [2.28, 2.02, 10.22], [2.81, 0.01, 10.41], [2.81, 4.03, 10.41], [3.38, 6.06, 10.54], [5.62, 2.02, 10.72], [1.16, 4.47, 11.6], [1.16, 7.66, 11.6], [3.99, 3.61, 12.14], [3.99, 0.43, 12.14], [2.77, 6.06, 13.06], [0.56, 2.02, 13.13], [0.0, 0.0, 13.32], [0.0, 4.04, 13.32], [5.11, 6.06, 13.5], [2.9, 2.02, 13.57], [1.68, 4.47, 14.5], [1.68, 7.66, 14.5], [4.52, 3.61, 15.03], [4.52, 0.43, 15.03], [0.06, 6.06, 15.96], [2.27, 2.02, 16.02], [2.84, 0.0, 16.21], [2.84, 4.04, 16.21], [3.4, 6.06, 16.4], [5.61, 2.02, 16.46], [1.16, 4.47, 17.39], [1.16, 7.66, 17.39], [3.99, 3.61, 17.92], [3.99, 0.43, 17.92], [2.77, 6.06, 18.85], [0.56, 2.02, 18.92], [0.0, 0.0, 19.1], [0.0, 4.04, 19.1], [5.11, 6.06, 19.29], [2.9, 2.02, 19.36], [1.68, 4.47, 20.28], [1.68, 7.66, 20.28], [4.51, 3.61, 20.79], [4.52, 0.41, 20.8], [0.05, 6.07, 21.84], [2.35, 2.01, 21.87], [2.85, 8.06, 21.96], [2.85, 4.06, 21.94], [3.33, 6.06, 22.13], [5.63, 2.02, 22.2], [1.14, 4.31, 23.1], [1.19, 7.79, 23.18], [3.96, 3.72, 23.72], [3.99, 0.32, 23.73], [2.86, 6.06, 24.59], [0.37, 2.01, 24.57], [0.04, 8.02, 24.87], [0.06, 4.11, 24.81], [5.26, 6.06, 24.46], [2.68, 2.03, 24.78], [1.81, 4.23, 25.8], [1.81, 7.91, 25.96], [4.05, 6.22, 43.77], [2.98, 4.07, 43.1], [3.0, 0.09, 43.05], [4.24, 1.97, 43.61], [1.17, 0.15, 41.58], [5.43, 6.12, 41.6], [5.43, 2.06, 41.56], [1.15, 4.0, 41.4], [4.01, 2.16, 39.61], [2.61, 0.04, 39.47], [2.59, 4.09, 39.48], [4.03, 6.01, 39.45], [1.16, 4.18, 37.59], [5.43, 2.06, 37.51], [5.41, 6.1, 37.51], [1.15, 8.02, 37.42], [3.99, 6.19, 35.59], [2.59, 4.07, 35.51], [2.57, 0.03, 35.51], [3.99, 1.95, 35.42], [1.16, 0.11, 33.59], [5.43, 6.08, 33.51], [5.41, 2.04, 33.51], [1.15, 3.96, 33.42], [4.0, 2.13, 31.58], [2.6, 0.02, 31.51], [2.58, 4.05, 31.52], [3.99, 5.98, 31.41], [1.13, 4.15, 29.61], [5.43, 2.0, 29.48], [5.41, 6.09, 29.49], [1.16, 7.98, 29.43], [4.21, 6.21, 27.46], [2.77, 4.12, 27.72], [2.61, 8.0, 27.55], [4.02, 1.88, 27.38]], "largest_force_eV_per_A": 0.008}, "run_times": ["structure search with the learned potential PET-MAD and D3 (106 atoms): 331 s on 16 vCPUs (AMD EPYC).", "r²SCAN+rVV10 potentials and edges of a bulk crystal in our DFT code, 2 runs (4 to 20 atoms): 5 to 11 s each on 16 vCPUs (AMD EPYC).", "HSE06 band edges of a bulk crystal in our DFT code (20 atoms): 10 s on 60 vCPUs (AMD EPYC).", "HSE06 band edges of a bulk crystal in our DFT code (4 atoms): 7 s on 16 vCPUs (AMD EPYC).", "r²SCAN+rVV10 relaxation of a slab in our DFT code, 3 runs (36 to 106 atoms): 32 to 237 s each on 16 vCPUs (AMD EPYC, Intel Xeon).", "r²SCAN+rVV10 single point of a slab in our DFT code, 3 runs (36 to 106 atoms): 16 to 127 s each on 16 vCPUs (AMD EPYC)."]}